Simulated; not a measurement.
{"formula": "Tl4Ra3O9", "space_group": "R32", "property": "effective masses", "method": {"name": "r²SCAN without spin–orbit coupling or phonons, as the bare bands' conductivity masses, averaged over each edge's carriers at 300 K", "program": "The DFT code and BoltzTraP2 26.3.1", "known_error": "Our tests don't cover masses that fail their checks, or that are from a gap under 0.1 eV."}, "notes": ["Carrier masses, by BoltzTraP2 on the DFT code's bands in r²SCAN without spin–orbit coupling, whose gap is 0.07 eV. They are averaged over the carriers in all of a band edge's valleys at 300 K, with one relaxation time. Below, k is in the reciprocal axes of the conventional cell. The figures in these notes are only a guide, and aren't given as values.", "The remaining notes are on the crystal's structure and ground state.", "Nearly all the compounds of Ra from which the hull is built are copies of like elements' compounds, so a missing competing phase is likelier than usual."], "caution": "Some of these results are doubtful; see the notes after them.", "structure": {"cell": {"a": 6.142, "c": 25.575}, "sites": [["Tl", "6c", 0, 0, 0.1598], ["Tl", "6c", 0, 0, 0.2822], ["Ra", "3a", 0, 0, 0], ["Ra", "6c", 0, 0, 0.4196], ["O", "9d", 0.4507, 0, 0], ["O", "18f", 0.0124, 0.5492, 0.4431]], "relaxed_in": "r²SCAN", "starting_structure": "a guess, made by putting other elements into another crystal's structure, with its cell estimated from like compounds, by learned potentials and a fit to DFT's volumes"}, "values": {"electron_mass_mₑ": null, "hole_mass_mₑ": null}, "ground_state": {"method": "r²SCAN", "program": "dft", "energy_above_hull_meV_per_atom": 38, "magnetic_order": "none"}, "notes_on_the_results": {"notes": ["Electrons, whose edge lies at Γ: 0.18 mₑ in the ab plane and 0.20 along c, with a harmonic mean of 0.19. Their density-of-states mass, with all bands and valleys, is 0.18 mₑ. At the edge's own wavevector, the next band lies 2.78 eV higher. Among the states within 0.1 eV of the edge, that vertical distance falls to about 2.52 eV.", "Holes, whose edge lies at the zone-boundary point k = (0, 0.5, 1): 1.51 mₑ in the ab plane and 5.94 along c, with a harmonic mean of 2.01. Their band comes within 0.02 eV of that edge at Γ, where the gap counts as direct. Their density-of-states mass, with all bands and valleys, is 10.7 mₑ. At the edge's own wavevector, the next band lies 0.38 eV lower. Among the states within 0.1 eV of the edge, that vertical distance falls to zero.", "With a gap under 0.1 eV the masses are unsure, since a slight error in the levels could close it, or change a light mass greatly.", "The remaining notes are on the crystal's structure and ground state.", "In r²SCAN, a gap as narrow as this crystal's is often half the real one, or less.", "Spin–orbit coupling takes the ground state's density of states at the Fermi level from 0.00 to 0.08 per eV per atom."]}, "run_times": {"this_property": ["r²SCAN single point with band energies, 6 runs (16 atoms, 196 k-points): from 21 s (bands at 28 k-points) to 92 s (bands at 320 k-points) on 16 vCPUs (Intel Xeon), summing to 6.2 min.", "r²SCAN single point with band energies (16 atoms, 196 k-points, bands at 1 k-point): 62 s on 4 vCPUs (Intel Xeon).", "BoltzTraP2, band interpolation and Boltzmann transport (16 atoms, 5 bands, 482 irreducible k-points): 17 s on 4 vCPUs (AMD EPYC).", "Together these used 1.7 vCPU-hours."]}}